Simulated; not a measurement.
{"property": "local vibrational modes of a defect", "host": "monoclinic ZrO₂", "formula": "ZrO2", "defect": "C on a site of O paired with Ga on a site of Zr", "symbol": "C_O–Ga_Zr", "charge": "+3", "space_group_of_the_host": "P2_1/c", "series": ["Local modes of C on a site of O paired with another defect, in monoclinic ZrO₂", "Local modes of C_O–Ga_Zr in monoclinic ZrO₂, by charge", "Local modes of C_O–Ga_Zr(+3) across hosts"], "method": "Every value is calculated by DFT, and not measured, in the plane-wave PAW program VASP 6.6.1, and is in the meta-GGA r²SCAN unless it's under another method's name. The cell has 72 sites, on the lattice of r²SCAN in our DFT code, with one mean-value k-point, a cutoff of 500 eV and the PAW files C_GW_new, Ga_d_GW, O_GW_new and Zr_sv_GW. Its charge has a uniform background, and its forces no correction for that. Each run began with a rough one in PBEsol, from neutral atoms, whose mismatch in charge can set off a BRMIX warning there. The form and spin that it starts from were the lowest at this charge in HSE06, in a search of many sites, shapes and spins in our DFT code, on an earlier build, in which this charge is stable for some Fermi levels. That leaves out states whose carrier spreads into the host's bands. Such a search misses a lower form in about 4% of cases. r²SCAN relaxed that start, and moved the light atom (C#1) by ±0.02 Å along three axes. The other force constants began as the perfect supercell's in r²SCAN, with guessed springs for new bonds. Those that a local mode needs were then calculated, by further moves along it, until at least 95% of it lay along calculated moves. That analysis is by our own code. To compare methods, the screened hybrid HSE06 and the GGAs PBEsol and RPBE were each set to relax the defect in that cell, and to move it there along the highest of those modes, up to three (only the highest of a degenerate set), allowing for a small change in their shape. All keep that one lattice. Each method's own would change its values. There is no dispersion term, spin–orbit coupling, temperature or zero-point expansion of the lattice.", "lab_check": "For modes of heavier atoms, r²SCAN passed a check against 45 measured lines in semiconductors, with none in an oxide. It found no mode for one. Its harmonic values of the rest were 2.0% off on average and 9% at worst, and its changes between defects in one host were 8% off, with the right sign in 269 of the 270 that were over 3%. HSE06 was about 2% off, and PBEsol and RPBE 3 to 4% too low. Over both H and heavier atoms, 45 isotope shifts were 4.6% off. Most of the measured lines were read in abstracts, reviews and tables, and no mode in a gap of the host's bands was among them.", "known_error": "In 95 defects in oxides, nitrides and other crystals with wide gaps, a cell of about twice this size changed local modes by 0.5% on average and 2.6% at most, but for one that relaxed otherwise. A 2×2×2 k-mesh changed those of about 120 defects by 0.2% on average and 3% at most. Harder PAW files at 950 eV changed 115 defects' modes by 0.5% on average and 7% at most. Moving every atom changed three defects' by at most 0.2%. A mode near a band's edge can count as local in one cell and not in another, and one can be missed if it's weakly localised, above all in a gap, or if it lies mostly on a displaced neighbour. Under 1,000 cm⁻¹ HSE06's values, which come from its forces, are now and then rough. ", "definitions": "A local mode here lies outside the perfect crystal's phonon bands (over 1% above their top, or in a gap and 2.5% clear of them), and has at least 30% of its kinetic energy on the light atoms and their neighbours. The defect's other atoms may have modes of their own, which are given apart, and only where they were calculated and lie over 2% above the bands. The point group is that of the atoms within about 3 Å of the defect, to 0.05 Å. Modes that it makes degenerate are given as one, at their mean, since the cell's shape and its k-points can split them, and can lower the point group too. Wavenumbers are harmonic unless they're called anharmonic, and are for each element's commonest isotope. Whether a mode shows in infrared absorption or Raman scattering isn't calculated. A light atom's force constants and own wavenumbers are with every other atom held, along its three principal axes, and aren't lines of a spectrum. Its quartiles are those of the wavenumbers among which its kinetic energy along that axis is shared once all atoms move. Inside the host's bands these are rough, since they rest mostly on the perfect crystal's force constants, and are no sharp lines. A small v is a vacancy.", "structure_in_r²SCAN": {"shape": "One C lies between the sites, with 2 O at 1.27 Å and 1 Ga at 1.92 Å. One Ga lies 0.78 Å from a 7-fold site of Zr, with 1 C at 1.92 Å and 4 O at 1.93 to 2.01 Å. A 3-fold site of O is empty, 2.17 Å from the C and 2.64 Å from the Ga. Those two atoms are 1.92 Å apart.", "point_group": "C1", "atoms_Å": {"C#1": "0.000 0.000 0.000", "O#2": "-0.270 -1.155 0.454", "O#3": "-0.913 0.845 -0.272", "Ga#4": "1.883 0.357 -0.076"}, "largest_force_left_eV/Å": 0.004}, "electrons_in_r²SCAN": {"net_spin_μB": 0, "least_gap_within_one_spin_at_the_k_point_eV": 3.2, "energies_of_other_net_spins_above_it_unrelaxed_eV": {"2 μB": 2.74}}, "top_of_the_host's_phonon_bands_in_r²SCAN": "806 cm⁻¹, from the force constants of a perfect cell of 144 sites. Those lack the long-range field of the longest longitudinal optical waves, which may lie higher, or in a gap. Without that field a gap among the optical bands can also close, and a mode in it then isn't listed.", "local_modes": [{"r²SCAN_wavenumber_cm⁻¹": 1446, "degeneracy": 1, "lies": "79% above the host's phonon bands", "motion": "C#1 moves to and fro between O#2 and O#3, lengthening one distance as it shortens the other: an asymmetric stretch.", "shares_of_its_kinetic_energy": {"C#1": 0.68, "O#3": 0.18, "O#2": 0.14}, "moves_for_a_longest_of_1": {"C#1": "0.36 -0.88 0.31", "O#2": "0.09 0.36 -0.14", "O#3": "-0.33 0.29 -0.07"}, "changes_of_bonds_with_those_moves": {"C#1–O#2": -1.23, "C#1–O#3": 1.35, "C#1–Ga#4": -0.18}, "isotopes_in_r²SCAN": [{"change": "¹³C in place of ¹²C at C#1", "wavenumber_cm⁻¹": 1408, "shift_cm⁻¹": -38.1}], "by_method_cm⁻¹": {"r²SCAN": 1446, "HSE06": 1504, "PBEsol": 1443, "RPBE": 1428}, "methods'_range_as_%_of_their_mean": 5.2}, {"r²SCAN_wavenumber_cm⁻¹": 1434, "degeneracy": 1, "lies": "78% above the host's phonon bands", "shares_of_its_kinetic_energy": {"C#1": 0.57, "O#2": 0.25, "O#3": 0.17}, "moves_for_a_longest_of_1": {"C#1": "0.94 0.31 -0.16", "O#2": "-0.22 -0.49 0.19", "O#3": "-0.39 0.27 -0.08"}, "changes_of_bonds_with_those_moves": {"C#1–O#2": 1.1, "C#1–O#3": 0.91, "C#1–Ga#4": -1.02}, "isotopes_in_r²SCAN": [{"change": "¹³C in place of ¹²C at C#1", "wavenumber_cm⁻¹": 1403, "shift_cm⁻¹": -31.7}], "by_method_cm⁻¹": {"r²SCAN": 1434, "HSE06": 1469, "PBEsol": 1399, "RPBE": 1395}, "methods'_range_as_%_of_their_mean": 5.2}, {"r²SCAN_wavenumber_cm⁻¹": 828, "degeneracy": 1, "lies": "3% above the host's phonon bands, but so near them that the longest longitudinal optical waves, which the cell lacks, may reach it", "motion": "It mainly stretches Ga#4–C#1.", "shares_of_its_kinetic_energy": {"O#3": 0.38, "O#2": 0.31, "C#1": 0.27, "Ga#4": 0.02}, "moves_for_a_longest_of_1": {"C#1": "-0.94 -0.25 0.02", "O#2": "0.34 -0.78 0.33", "O#3": "-0.25 0.91 -0.33", "Ga#4": "0.11 0.02 -0.01"}, "changes_of_bonds_with_those_moves": {"C#1–O#2": 0.32, "C#1–O#3": 0.35, "C#1–Ga#4": 1.08}, "isotopes_in_r²SCAN": [{"change": "¹³C in place of ¹²C at C#1", "wavenumber_cm⁻¹": 819, "shift_cm⁻¹": -9.2}], "by_method_cm⁻¹": {"r²SCAN": 828, "HSE06": 838, "PBEsol": 804, "RPBE": 805}, "methods'_range_as_%_of_their_mean": 4.2}], "light_atoms_in_r²SCAN": [{"atom": "C#1", "neighbours_Å": {"O#2": 1.27, "O#3": 1.273, "Ga#4": 1.919}, "principal_axes": [{"axis": "0.60 -0.75 0.26", "force_constant_eV/Å²": 64.6, "own_wavenumber_cm⁻¹": 1210, "quartiles_cm⁻¹": [480, 1450, 1450]}, {"axis": "-0.80 -0.56 0.23", "force_constant_eV/Å²": 60.7, "own_wavenumber_cm⁻¹": 1173, "quartiles_cm⁻¹": [830, 1430, 1430]}, {"axis": "0.03 0.35 0.94", "force_constant_eV/Å²": 10.2, "own_wavenumber_cm⁻¹": 481, "quartiles_cm⁻¹": [400, 510, 550]}]}], "bonds_by_method_Å": {"mean from C#1 to O#2 and O#3": {"r²SCAN": 1.272, "HSE06": 1.266, "PBEsol": 1.276, "RPBE": 1.28}}, "host_crystal": {"primitive_cell_Å": ["5.1534 0.0000 -0.0098", "0.0000 5.2249 0.0000", "-0.8617 0.0000 5.2606"], "supercell_matrices": {"72 sites": [[-1, 1, 1], [-1, -1, 1], [1, 0, 2]]}}, "run_times": ["r²SCAN relaxation, force constants and local modes, in VASP, in the small cell (72 atoms): 3,165 s on 16 vCPUs (Intel Xeon).", "HSE06 relaxation and displacements, in VASP, in the small cell (72 atoms): 4,476 s on 32 vCPUs (AMD EPYC).", "PBEsol relaxation and displacements, in VASP, in the small cell (72 atoms): 686 s on 16 vCPUs (AMD EPYC).", "RPBE relaxation and displacements, in VASP, in the small cell (72 atoms): 925 s on 16 vCPUs (AMD EPYC).", "r²SCAN single point at another spin, in VASP, in the small cell (72 atoms): 270 s on 16 vCPUs (Intel Xeon)."]}